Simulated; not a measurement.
{"formula": "TcPO5", "space_group": "C2/c", "property": "a calculation that gave no result", "of": {"calculation": "a fit to the energies of spin orders", "settings": {"transition": "Néel"}}, "method": {"name": "a fit to the energies of spin orders, for the crystal as relaxed in r²SCAN", "program": "The DFT code for the ground state"}, "notes": ["The remaining notes are on the crystal's structure and ground state.", "r²SCAN can choose the wrong magnetic order, or give one to a crystal that really has none."], "caution": "The crystal's structure or ground state is in some doubt; see the notes after the results.", "structure": {"cell": {"a": 12.175, "b": 12.625, "c": 5.215, "beta": 89.93}, "sites": [["Tc", "8f", 0.1485, 0.0968, 0.2525], ["P", "8f", 0.1182, 0.2717, 0.7748], ["O", "4e", 0, 0.077, 0.25], ["O", "4e", 0, 0.6745, 0.25], ["O", "8f", 0.1268, 0.1852, 0.5786], ["O", "8f", 0.129, 0.2325, 0.0497], ["O", "8f", 0.1694, 0.0187, 0.965], ["O", "8f", 0.1942, 0.3655, 0.7251]], "relaxed_in": "r²SCAN", "starting_structure": "a guess, made by putting other elements into another crystal's structure, and relaxing or resizing it with learned potentials"}, "ground_state": {"method": "r²SCAN", "program": "dft", "energy_above_hull_meV_per_atom": 0, "magnetic_order": "antiferromagnetic"}, "notes_on_the_results": {"notes": ["The calculation in r²SCAN gave no ordering temperature. The couplings were to be fitted to the energies of collinear orders. 14 runs were made, in cells of up to 56 atoms, of which 10 are left out, for moments that changed their sizes or directions. The k-meshes have 24 to 48 points. That leaves too few to fix the couplings, so there are no values. Spins that turn over or change size with their order don't follow a Heisenberg model.", "The remaining notes are on the crystal's structure and ground state.", "Without a U, the gap in r²SCAN of a compound with moments on an open d shell can be several times too narrow."]}, "run_times": {"this_calculation": ["r²SCAN single point, 26 runs (spin-polarised): from 15 s (28 atoms, 48 k-points) to 71 s (56 atoms, 30 k-points) on 16 vCPUs, summing to 14 min."]}}